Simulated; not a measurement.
{"formula": "Ra2CeO4", "space_group": "Pbam", "property": "relaxed structure and formation energy", "method": {"name": "r²SCAN", "program": "dft", "known_error": "On oxides and halides in our tests, it missed measured formation enthalpies by 0.07 eV per atom and volumes by 1% on average."}, "notes": ["A learned potential took the relaxation's first steps, and DFT finished it. No distortion of lower symmetry was looked for, except any that an order of spins or orbitals brings, so the crystal may be unstable against one.", "The values with spin–orbit coupling rest on a further run, with no atom moved. All the others leave it out.", "The hull is built from a list of measured and predicted phases of these elements, in the same method. Most of those were relaxed by a learned potential and then loosely by DFT, which in a few left the potential's cell as it was.", "A label such as O1 counts that element's sites, in the structure's order.", "The formation energy is relative to bcc Ra, fcc Ce and O₂ molecules.", "Our list of phases has no other structure of this formula, so none was compared.", "Nearly all the compounds of Ra from which the hull is built are copies of like elements' compounds, so a missing competing phase is likelier than usual.", "Radium has no stable isotope, so this crystal is radioactive.", "The gap in r²SCAN is typically 20 to 30% too narrow, by our tests.", "With spin–orbit coupling a gap in r²SCAN is usually too narrow, so it needn't be nearer the real one than the gap without."], "values": {"formation_energy_eV_per_atom": -3.109, "energy_above_hull_meV_per_atom": 23, "cohesive_energy_eV_per_atom": 5.72, "band_gap_eV": 2.49, "gap_is_direct": false, "least_direct_gap_eV": 2.56, "density_g_per_cm3": 7.89, "volume_Å3_per_atom": 19.73, "magnetic_order": "none", "formation_energy_with_spin_orbit_eV_per_atom": -3.114, "band_gap_with_spin_orbit_eV": 2.33, "least_direct_gap_with_spin_orbit_eV": 2.35, "dimensions_of_bonding": 3, "is_polar": false, "nearest_neighbours_Å": {"Ce–O": 2.19, "Ra–O": 2.76}, "neighbours": {"Ra": "7 O at 2.76 to 3.22 Å", "Ce": "6 O (2 at 2.19 and 4 at 2.37 Å) [CeO₆ octahedron, angles 76 to 104°]", "O1": "2 Ce at 2.37 Å (104° apart) and 3 Ra (1 at 2.78, 1 at 2.93 and 1 at 3.22 Å)", "O2": "1 Ce at 2.19 Å and 4 Ra (2 at 2.76 and 2 at 2.77 Å)"}, "shortest_distances_of_other_pairs_Å": {"Ra–Ra": 3.7, "Ce–Ce": 3.74, "Ra–Ce": 3.99}, "lowest_mixture_of_other_formulas": [{"formula": "Ra3Ce2O7", "space_group": "I4/mmm", "share_of_atoms": 0.857, "formation_energy_eV_per_atom": -3.233, "structure_is_by_analogy": true}, {"formula": "RaO", "space_group": "Fm-3m", "share_of_atoms": 0.143, "formation_energy_eV_per_atom": -2.527, "structure_is_by_analogy": true}], "energy_above_that_mixture_meV_per_atom": 23}, "structure": {"cell": {"a": 6.659, "b": 11.092, "c": 3.739}, "sites": [["Ra", "4g", 0.0599, 0.3227, 0], ["Ce", "2b", 0, 0, 0.5], ["O", "4g", 0.2038, 0.046, 0], ["O", "4h", 0.1327, 0.8195, 0.5]], "relaxed_in": "r²SCAN", "before_relaxation": {"source": "a guess, made by putting other elements into another crystal's structure, with its cell estimated from like compounds, by learned potentials and a fit to DFT's volumes", "space_group": "Pbam", "cell": {"a": 6.589, "b": 11.152, "c": 3.762}, "sites": [["Ra", "4g", 0.0612, 0.3221, 0], ["Ce", "2b", 0, 0, 0.5], ["O", "4g", 0.2116, 0.0454, 0], ["O", "4h", 0.1361, 0.8159, 0.5]]}}, "notes_on_the_results": {"notes": ["Through its 7 O, Ra shares faces with 2 Ra, edges with 3 Ra and 4 Ce, and corners with 6 Ra and 2 Ce. Through its 6 O, Ce shares edges with 8 Ra and 2 Ce, and corners with 4 Ra.", "The relaxed crystal is itself among the listed phases, one built by analogy with a form of Sr₂CeO₄.", "No moments survive from a start with parallel spins.", "The band gap is indirect, from the zone-boundary point k = (0, 0.5, 0.5) to the zone-boundary point k = (0.5, 0, 0). The least direct gap lies at a point near k = (0.14, 0.05, 0.38). Here k is in the reciprocal axes of the conventional cell."]}, "run_times": {"relaxation_and_ground_state": ["The learned potential PET-MAD, first guess at the structure, which DFT may not use (14 atoms): 22 s on 4 vCPUs (AMD EPYC).", "r²SCAN single point, 3 runs (14 atoms): from 13 s (24 k-points) to 41 s (36 k-points, spin-polarised) on 4 vCPUs, summing to 91 s.", "r²SCAN relaxation (14 atoms, 36 k-points, 8 steps): 63 s on 4 vCPUs (AMD EPYC).", "r²SCAN single point with band energies (14 atoms, 36 k-points, bands at 73 k-points): 18 s on 16 vCPUs (Intel Xeon).", "r²SCAN single point with band energies, 2 runs (14 atoms, 36 k-points): 17 s (bands at 25 k-points) and 36 s (bands at 41 k-points) on 4 vCPUs.", "r²SCAN+SOC single point with band energies, 2 runs (14 atoms, 24 k-points): 57 s (bands at 14 k-points) and 9.2 min (with a search for the band edges over many further k-points) on 16 vCPUs (Intel Xeon).", "Together these used 3.0 vCPU-hours."]}}